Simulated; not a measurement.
{"material": "F-43m BeS(110) on P3₂21 SiO₂(01-11)", "family": "junctions of semiconductors and insulators", "design": {"substrate": "SiO2", "film": "BeS", "fit": 1}, "method": "One abrupt interface between two stoichiometric slabs in vacuum, at 0 K, with the film strained to the substrate. Indices are on the axes of each space group's standard setting. Each crystal was relaxed beforehand in r²SCAN+rVV10 in VASP. The learned potential PET-MAD ranked its faces and endings, and with D3 chose the arrangement, and but for magnetic metals and some other magnets set the film's thinning and inner displacements and each slab's far face, which DFT holds as they are. r²SCAN+rVV10 in our DFT code (PAW, 480 eV, dipole correction) relaxed up to 6 Å on each side of the interface, and the same atoms of each slab alone, for up to three pairs of endings. The values are those of the pair with the highest work of separation less the cost of its two cuts, which is the potential's less what the bare slabs gain in DFT. Band edges are those of the unstrained bulk crystals in HSE06, plus any spin–orbit shift from r²SCAN in VASP, lined up by the atoms' potentials in each slab's middle, and followed to the interface along any field there.", "check_against_measurements": {"summary": "The valence offsets were compared with published measurements on 103 pairs, whatever face was measured, and the conduction offsets on 40, many of them derived from measured gaps. They were 0.91 and 0.93 eV off (root mean square). Half of the valence offsets were within 0.38 eV, but 19 missed by over 1 eV, and the worst by 3.9 eV. Sorted afterwards, those with a face that is said to be made neutral by a partly filled plane, or with a warning of a field, did no better than predicting no change, and those with a gap of over 6 eV were about 1.2 eV off. The work and the dipole are unchecked. About a fifth of the library was added after this comparison: most of its magnets, ordered alloys and semimetals, every crystal of over 24 atoms, and those with Pr, Nd or a noble gas.", "properties": {"valence offset": {"bar": "missed, with a mean error in a change of 0.92 eV, against a bar of 0.35 and 1.76 for predicting no change", "least_change_taken_as_resolved": "0.95 eV"}, "conduction offset": {"bar": "missed, with a mean error in a change of 0.70 eV, against a bar of 0.35 and 1.42 for predicting no change", "least_change_taken_as_resolved": "0.95 eV"}}}, "known_limit": "Our DFT code often warns that a k-mesh, which is shifted off Γ, lacks the crystal's symmetry. For 107 bulk crystals with that warning, the HSE06 gaps were within 0.1 eV of VASP's. Its effect on the slabs is untested.", "warnings": ["Nothing tests how far the two crystals would react in time, or whether this interface could be grown. Other faces, endings or oxygen contents can give very different values."], "caution": "Some of these results are doubtful; see the notes after them.", "substrate": {"formula": "SiO2", "space_group": "P3_221", "lattice_lengths_A": [4.874, 4.874, 5.383], "face": "(01-11)", "cells_in_the_ending": 1, "outer_planes_before_relaxing": "O, SiO at 0.9 Å, SiO₂ at 1.3 Å, SiO at 1.7 Å", "on_the_relaxed_bare_face": "each element's outermost atom lies at a depth of 0.0 Å for O and 0.9 Å for Si", "hse06_gap_eV": 7.86, "r2scan_rvv10_gap_without_spin_orbit_coupling_eV": 6.59, "spin_orbit_coupling_included": false, "bare_ionisation_energy_eV": 9.23, "bare_electron_affinity_eV": 1.36}, "film": {"formula": "BeS", "space_group": "F-43m", "lattice_lengths_A": [4.865, 4.865, 4.865], "face": "(110)", "cells_in_the_ending": 1, "outer_planes_before_relaxing": "BeS, BeS at 1.7 Å", "on_the_relaxed_bare_face": "each element's outermost atom lies at a depth of 0.0 Å for S and 0.5 Å for Be", "note": "The lattice lengths are the unstrained crystal's, and the bare levels the strained film's.", "hse06_gap_eV": 4.08, "r2scan_rvv10_gap_without_spin_orbit_coupling_eV": 3.53, "spin_orbit_coupling_included": false, "bare_ionisation_energy_eV": 7.16, "bare_electron_affinity_eV": 3.09}, "fit": "4 cells of BeS(110) on 2 of SiO₂(01-11), with [001] along [2-1-10], in 66.7 Å² and 196 atoms; the film is strained by +0.2% and −0.6% in the plane and +0.2% along its normal", "values": {"valence_offset_eV": 1.67, "conduction_offset_eV": -2.12, "work_of_separation_J_per_m2": 0.6, "shortest_distance_across_A": 1.5, "interface_dipole_eV": -0.39, "alignment": "straddling (type I), with the lower conduction edge in BeS and the higher valence edge in BeS"}, "standard_errors": {"valence_offset_eV": 0.05, "conduction_offset_eV": 0.05, "interface_dipole_eV": 0.05}, "definitions": {"valence_offset_eV": "The film's valence edge less the substrate's.", "conduction_offset_eV": "The film's conduction edge less the substrate's.", "work_of_separation_J_per_m2": "The energy to part the interface into two relaxed slabs, with the film still strained.", "shortest_distance_across_A": "The shortest distance between an atom of the substrate and one of the film.", "interface_dipole_eV": "How far joining raises the film's levels against the substrate's, from where a common vacuum level puts them.", "standard_errors": "Rough allowances for tied endings, a field in a slab, charge in r²SCAN's bands or a semimetal's gap on the k-mesh. They aren't statistical, and leave out the method's own error."}, "search": ["the learned potential PET-MAD, with D3's dispersion, relaxed 32 placings, and has a work of separation of 0.65 J/m² for this one", "SiO₂ ends, before relaxing and in one cell of its face, in O, SiO at 0.9 Å, SiO₂ at 1.3 Å, SiO at 1.7 Å", "BeS ends, before relaxing and in one cell of its face, in BeS, BeS at 1.7 Å"], "other_endings": [], "bonding": "shortest distance across 1.50 Å (Be–O, the film's atom first); contacts within 1.17 times their covalent radii and 0.7 Å of both atoms' shortest: Be–O 3.0 per nm² at 1.50–1.52 Å, S–Si 3.0 per nm² at 2.17–2.26 Å", "structure": {"cell_A": [[4.874, 0.0, 0.0], [0.0, 13.681, 0.0], [0.0, 0.0, 51.2]], "symbols": "O Si O O Si O O Si O O Si O O Si O O Si O O Si O O Si O O Si O O Si O O Si O O Si O O Si O O Si O O Si O O Si O O Si O O Si O O Si O O Si O O Si O O Si O O Si O O Si O O Si O O Si O O Si O O Si O O Si O O Si O O Si O O Si O O Si O O Si O O Si O O Si O Be S Be S Be S Be S Be S Be S Be S Be S Be S Be S Be S Be S Be S Be S Be S Be S Be S Be S Be S Be S Be S Be S Be S Be S Be S Be S Be S Be S Be S Be S Be S Be S Be S Be S Be S Be S Be S Be S Be S Be S Be S Be S Be S Be S", "substrate_atoms": 108, "positions_from_the_learned_potential_A": [[3.54, 5.48, 6.69], [3.81, 0.56, 8.66], [1.81, 3.47, 7.49], [4.76, 1.62, 7.96], [2.73, 4.82, 7.81], [2.3, 0.99, 8.51], [1.65, 5.86, 8.6], [1.31, 2.27, 8.38], [3.58, 4.31, 9.17], [1.1, 2.71, 9.94], [3.59, 4.7, 10.7], [4.15, 0.84, 10.61], [4.59, 5.97, 10.98], [0.17, 2.24, 11.13], [2.18, 5.14, 11.33], [4.02, 3.39, 11.56], [1.16, 6.33, 11.55], [1.11, 1.92, 12.39], [1.11, 6.65, 13.13], [1.13, 2.18, 13.98], [4.11, 5.11, 14.13], [2.09, 3.44, 14.3], [0.17, 6.4, 14.42], [4.53, 2.52, 14.53], [1.67, 0.85, 14.71], [3.57, 3.78, 14.85], [1.11, 6.16, 15.71], [3.54, 4.04, 16.45], [1.13, 6.42, 17.3], [1.67, 2.51, 17.45], [4.53, 0.84, 17.62], [2.61, 3.8, 17.74], [4.53, 6.76, 17.85], [1.67, 5.08, 18.03], [1.13, 1.18, 18.18], [3.54, 3.55, 19.03], [1.11, 1.44, 19.77], [3.51, 3.84, 20.61], [1.52, 6.78, 20.63], [4.42, 5.13, 20.92], [0.29, 1.34, 21.17], [2.0, 4.18, 21.07], [4.1, 2.54, 21.35], [1.05, 5.45, 21.41], [1.39, 1.51, 22.36], [1.08, 5.65, 23.01], [1.33, 1.3, 23.96], [4.15, 4.13, 24.26], [2.28, 2.3, 24.84], [0.28, 5.43, 24.39], [4.69, 1.56, 24.46], [4.1, 6.65, 24.58], [3.82, 2.77, 25.02], [1.34, 5.18, 25.56], [1.11, 12.32, 6.69], [1.37, 7.4, 8.66], [4.25, 10.31, 7.49], [2.32, 8.46, 7.96], [0.29, 11.66, 7.81], [4.74, 7.83, 8.51], [4.08, 12.7, 8.6], [3.75, 9.11, 8.38], [1.14, 11.15, 9.17], [3.54, 9.55, 9.94], [1.16, 11.54, 10.7], [1.71, 7.68, 10.61], [2.15, 12.81, 10.98], [2.61, 9.08, 11.13], [4.62, 11.98, 11.33], [1.58, 10.23, 11.56], [3.6, 13.17, 11.55], [3.54, 8.76, 12.39], [3.54, 13.49, 13.13], [3.57, 9.02, 13.98], [1.67, 11.96, 14.13], [4.53, 10.28, 14.3], [2.61, 13.24, 14.42], [2.09, 9.36, 14.53], [4.11, 7.69, 14.71], [1.13, 10.62, 14.85], [3.54, 13.0, 15.71], [1.11, 10.88, 16.45], [3.57, 13.26, 17.3], [4.11, 9.35, 17.45], [2.09, 7.68, 17.62], [0.17, 10.64, 17.74], [2.09, 13.6, 17.85], [4.11, 11.92, 18.03], [3.57, 8.02, 18.18], [1.11, 10.39, 19.03], [3.54, 8.28, 19.77], [1.25, 10.72, 20.62], [4.32, 13.65, 21.26], [2.26, 11.95, 20.98], [2.53, 8.0, 20.99], [4.67, 11.05, 21.19], [1.73, 9.35, 21.33], [3.7, 12.22, 21.71], [3.33, 7.57, 22.31], [3.59, 12.15, 23.32], [3.4, 7.9, 23.88], [1.44, 10.84, 23.91], [4.35, 9.19, 24.02], [2.39, 12.07, 24.41], [1.95, 8.29, 24.54], [1.6, 13.46, 24.26], [0.9, 9.53, 24.66], [2.65, 11.84, 25.96], [0.8, 11.69, 44.01], [4.73, 13.4, 44.51], [3.58, 13.4, 42.75], [2.36, 11.69, 42.7], [1.14, 11.69, 40.97], [4.79, 13.4, 41.0], [3.58, 13.4, 39.27], [2.36, 11.69, 39.27], [1.14, 11.69, 37.55], [4.79, 13.4, 37.55], [3.58, 13.4, 35.83], [2.36, 11.69, 35.83], [1.14, 11.69, 34.11], [4.79, 13.4, 34.11], [3.58, 13.4, 32.38], [2.36, 11.69, 32.38], [1.17, 11.74, 30.66], [4.8, 13.42, 30.67], [3.71, 13.37, 28.85], [2.42, 11.71, 28.97], [1.57, 11.79, 27.02], [0.03, 13.33, 27.17], [0.8, 1.43, 44.01], [4.73, 3.14, 44.51], [3.58, 3.14, 42.75], [2.36, 1.43, 42.7], [1.14, 1.43, 40.97], [4.79, 3.14, 41.0], [3.58, 3.14, 39.27], [2.36, 1.43, 39.27], [1.14, 1.43, 37.55], [4.79, 3.14, 37.55], [3.58, 3.14, 35.83], [2.36, 1.43, 35.83], [1.14, 1.43, 34.11], [4.79, 3.14, 34.11], [3.58, 3.14, 32.38], [2.36, 1.43, 32.38], [1.15, 1.44, 30.66], [4.76, 3.14, 30.61], [3.46, 3.17, 28.9], [2.37, 1.42, 28.93], [0.83, 1.36, 27.58], [4.64, 3.09, 27.1], [0.8, 4.85, 44.01], [4.73, 6.56, 44.51], [3.58, 6.56, 42.75], [2.36, 4.85, 42.7], [1.14, 4.85, 40.97], [4.79, 6.56, 41.0], [3.58, 6.56, 39.27], [2.36, 4.85, 39.27], [1.14, 4.85, 37.55], [4.79, 6.56, 37.55], [3.58, 6.56, 35.83], [2.36, 4.85, 35.83], [1.14, 4.85, 34.11], [4.79, 6.56, 34.11], [3.58, 6.56, 32.38], [2.36, 4.85, 32.38], [1.13, 4.83, 30.64], [4.79, 6.54, 30.73], [3.54, 6.52, 29.05], [2.26, 4.85, 28.85], [0.98, 5.1, 27.02], [4.63, 6.69, 27.41], [0.8, 8.27, 44.01], [4.73, 9.98, 44.51], [3.58, 9.98, 42.75], [2.36, 8.27, 42.7], [1.14, 8.27, 40.97], [4.79, 9.98, 41.0], [3.58, 9.98, 39.27], [2.36, 8.27, 39.27], [1.14, 8.27, 37.55], [4.79, 9.98, 37.55], [3.58, 9.98, 35.83], [2.36, 8.27, 35.83], [1.14, 8.27, 34.11], [4.79, 9.98, 34.11], [3.58, 9.98, 32.38], [2.36, 8.27, 32.38], [1.11, 8.24, 30.73], [4.83, 9.99, 30.68], [3.38, 10.0, 29.27], [2.36, 8.27, 29.05], [0.94, 8.24, 27.6], [0.44, 9.97, 26.73]], "relaxed_positions_A": [[3.54, 5.48, 6.69], [3.81, 0.56, 8.66], [1.81, 3.47, 7.49], [4.76, 1.62, 7.96], [2.73, 4.82, 7.81], [2.3, 0.99, 8.51], [1.65, 5.86, 8.6], [1.31, 2.27, 8.38], [3.58, 4.31, 9.17], [1.1, 2.71, 9.94], [3.59, 4.7, 10.7], [4.15, 0.84, 10.61], [4.59, 5.97, 10.98], [0.17, 2.24, 11.13], [2.18, 5.14, 11.33], [4.02, 3.39, 11.56], [1.16, 6.33, 11.55], [1.11, 1.92, 12.39], [1.11, 6.65, 13.13], [1.13, 2.18, 13.98], [4.11, 5.11, 14.13], [2.09, 3.44, 14.3], [0.17, 6.4, 14.42], [4.53, 2.52, 14.53], [1.67, 0.85, 14.71], [3.57, 3.78, 14.85], [1.11, 6.16, 15.71], [3.54, 4.04, 16.45], [1.13, 6.42, 17.3], [1.67, 2.51, 17.45], [4.53, 0.84, 17.62], [2.61, 3.8, 17.74], [4.53, 6.76, 17.85], [1.67, 5.08, 18.03], [1.13, 1.18, 18.18], [3.54, 3.55, 19.03], [1.11, 1.44, 19.77], [3.5, 3.84, 20.61], [1.52, 6.78, 20.63], [4.42, 5.13, 20.92], [0.29, 1.34, 21.17], [1.99, 4.18, 21.06], [4.09, 2.54, 21.34], [1.04, 5.45, 21.41], [1.38, 1.52, 22.36], [1.07, 5.66, 23.0], [1.31, 1.29, 23.95], [4.15, 4.12, 24.25], [2.27, 2.29, 24.84], [0.28, 5.42, 24.39], [4.68, 1.55, 24.45], [4.1, 6.64, 24.58], [3.81, 2.77, 25.02], [1.33, 5.18, 25.56], [1.11, 12.32, 6.69], [1.37, 7.4, 8.66], [4.25, 10.31, 7.49], [2.32, 8.46, 7.96], [0.29, 11.66, 7.81], [4.74, 7.83, 8.51], [4.08, 12.7, 8.6], [3.75, 9.11, 8.38], [1.14, 11.15, 9.17], [3.54, 9.55, 9.94], [1.16, 11.54, 10.7], [1.71, 7.68, 10.61], [2.15, 12.81, 10.98], [2.61, 9.08, 11.13], [4.62, 11.98, 11.33], [1.58, 10.23, 11.56], [3.6, 13.17, 11.55], [3.54, 8.76, 12.39], [3.54, 13.49, 13.13], [3.57, 9.02, 13.98], [1.67, 11.96, 14.13], [4.53, 10.28, 14.3], [2.61, 13.24, 14.42], [2.09, 9.36, 14.53], [4.11, 7.69, 14.71], [1.13, 10.62, 14.85], [3.54, 13.0, 15.71], [1.11, 10.88, 16.45], [3.57, 13.26, 17.3], [4.11, 9.35, 17.45], [2.09, 7.68, 17.62], [0.17, 10.64, 17.74], [2.09, 13.6, 17.85], [4.11, 11.92, 18.03], [3.57, 8.02, 18.18], [1.11, 10.39, 19.03], [3.54, 8.28, 19.77], [1.25, 10.72, 20.62], [4.32, 13.65, 21.26], [2.26, 11.95, 20.98], [2.53, 8.0, 20.99], [4.67, 11.05, 21.19], [1.73, 9.35, 21.33], [3.7, 12.22, 21.71], [3.32, 7.56, 22.31], [3.6, 12.16, 23.32], [3.4, 7.89, 23.88], [1.45, 10.83, 23.91], [4.35, 9.18, 24.01], [2.39, 12.07, 24.41], [1.96, 8.28, 24.55], [1.57, 13.44, 24.23], [0.9, 9.52, 24.66], [2.66, 11.86, 25.95], [0.79, 11.69, 44.03], [4.73, 13.4, 44.53], [3.57, 13.4, 42.77], [2.35, 11.69, 42.72], [1.13, 11.69, 40.99], [4.78, 13.4, 41.02], [3.58, 13.4, 39.29], [2.35, 11.69, 39.29], [1.14, 11.69, 37.57], [4.79, 13.4, 37.57], [3.58, 13.4, 35.85], [2.35, 11.69, 35.85], [1.14, 11.69, 34.13], [4.79, 13.4, 34.13], [3.58, 13.4, 32.4], [2.35, 11.69, 32.4], [1.17, 11.74, 30.66], [4.8, 13.42, 30.69], [3.72, 13.37, 28.86], [2.43, 11.71, 28.97], [1.58, 11.8, 27.02], [0.04, 13.33, 27.17], [0.79, 1.43, 44.03], [4.73, 3.14, 44.53], [3.57, 3.14, 42.77], [2.35, 1.43, 42.72], [1.13, 1.43, 40.99], [4.78, 3.14, 41.02], [3.58, 3.14, 39.29], [2.35, 1.43, 39.29], [1.14, 1.43, 37.57], [4.79, 3.14, 37.57], [3.58, 3.14, 35.85], [2.35, 1.43, 35.85], [1.14, 1.43, 34.13], [4.79, 3.14, 34.13], [3.58, 3.14, 32.4], [2.35, 1.43, 32.4], [1.14, 1.44, 30.68], [4.76, 3.14, 30.62], [3.46, 3.17, 28.9], [2.37, 1.42, 28.94], [0.85, 1.37, 27.57], [4.63, 3.09, 27.09], [0.79, 4.85, 44.03], [4.73, 6.56, 44.53], [3.57, 6.56, 42.77], [2.35, 4.85, 42.72], [1.13, 4.85, 40.99], [4.78, 6.56, 41.02], [3.58, 6.56, 39.29], [2.35, 4.85, 39.29], [1.14, 4.85, 37.57], [4.79, 6.56, 37.57], [3.58, 6.56, 35.85], [2.35, 4.85, 35.85], [1.14, 4.85, 34.13], [4.79, 6.56, 34.13], [3.58, 6.56, 32.4], [2.35, 4.85, 32.4], [1.13, 4.83, 30.64], [4.78, 6.54, 30.74], [3.55, 6.52, 29.05], [2.26, 4.86, 28.86], [0.98, 5.11, 27.02], [4.63, 6.7, 27.4], [0.79, 8.27, 44.03], [4.73, 9.98, 44.53], [3.57, 9.98, 42.77], [2.35, 8.27, 42.72], [1.13, 8.27, 40.99], [4.78, 9.98, 41.02], [3.58, 9.98, 39.29], [2.35, 8.27, 39.29], [1.14, 8.27, 37.57], [4.79, 9.98, 37.57], [3.58, 9.98, 35.85], [2.35, 8.27, 35.85], [1.14, 8.27, 34.13], [4.79, 9.98, 34.13], [3.58, 9.98, 32.4], [2.35, 8.27, 32.4], [1.11, 8.24, 30.74], [4.83, 9.99, 30.69], [3.4, 10.0, 29.26], [2.36, 8.27, 29.06], [0.96, 8.25, 27.59], [0.44, 9.97, 26.73]], "largest_force_eV_per_A": 0.022}, "notes_on_the_results": {"warnings": ["The slab of SiO₂ carries a field, by which its levels are put 0.36 eV higher at the interface than in its middle. The values are less sure for that.", "Alone, the slab of SiO₂ has states deep in its gap, as a face that isn't fully reconstructed does. Its bare levels, the dipole and the work may therefore be far from a real surface's, and so may the line-up where the crystals hardly bond.", "Alone, the slab of SiO₂ has rearranged, moving an atom of O by 1.9 Å. Its bare levels are that slab's, and the work is measured against it."]}, "run_times": ["structure search with the learned potential PET-MAD and D3 (196 atoms): 530 s on 16 vCPUs (AMD EPYC).", "r²SCAN+rVV10 potentials and edges of a bulk crystal in our DFT code, 2 runs (2 to 9 atoms): 4 to 8 s each on 16 vCPUs (AMD EPYC).", "HSE06 band edges of a bulk crystal in our DFT code, 2 runs (2 to 9 atoms): 6 to 16 s each on 16 vCPUs (AMD EPYC).", "r²SCAN+rVV10 relaxation of a slab in our DFT code, 3 runs (88 to 196 atoms): 53 to 200 s each on 16 vCPUs (AMD EPYC).", "r²SCAN+rVV10 single point of a slab in our DFT code, 3 runs (88 to 196 atoms): 19 to 122 s each on 16 vCPUs (AMD EPYC)."]}